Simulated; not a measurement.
{"formula": "Ag2MnSnTe4", "space_group": "Pmn2_1", "property": "magnetic ground state among collinear orders", "method": {"name": "r²SCAN+rVV10", "program": "dft", "known_error": "On insulators without a U in our tests, it told rightly whether a magnet has a net moment or is an antiferromagnet in 124 of 135, missed measured ordered moments by 0.4 μB on average, and gave an order to 9 of 22 that really have none. Its competing phases and elements may have used any of our builds. Put on one zero, their energies agreed within 0.13 meV per atom in nine of ten, but about one magnetic run in fifty ended in another state."}, "notes": ["The moments are spins alone, and a site's is that within a sphere whose radius is about 0.4 of its atom's shortest bond.", "The values with spin–orbit coupling rest on a further run, with no atom moved and the spins started along c. All the others leave it out.", "Without a U, the gap in r²SCAN+rVV10 of a compound with moments on an open d shell can be several times too narrow.", "With spin–orbit coupling a gap in r²SCAN+rVV10 is usually too narrow, so it needn't be nearer the real one than the gap without."], "caution": "Some of these results are doubtful; see the notes after them.", "values": {"magnetic_order": "antiferromagnetic", "kind_of_order_is_decided_in_this_method": true, "net_moment_μB_per_formula_unit": 0.0, "site_moments_μB": {"Mn": [4.33, -4.33]}, "with_spin_orbit": {"sizes_of_spin_moments_μB": {"Mn": 4.33}}, "without_it_on_the_same_k_points": {"sizes_of_spin_moments_μB": {"Mn": 4.33}}, "list_of_orders": [{"order": "the ground state's order (spins opposed in half of the Mn–Mn pairs at 6.30 Å, all at 7.43 Å and none at 7.83 Å)", "energy_meV_per_magnetic_atom": -12.7}, {"order": "spins opposed in half of the Mn–Mn pairs at 6.30 Å, none at 7.43 Å and none at 7.83 Å", "energy_meV_per_magnetic_atom": -11.4}, {"order": "spins opposed in half of the Mn–Mn pairs at 6.30 Å, none at 7.43 Å and all at 7.83 Å", "energy_meV_per_magnetic_atom": -11.1}, {"order": "spins opposed in half of the Mn–Mn pairs at 6.30 Å, all at 7.43 Å and all at 7.83 Å", "energy_meV_per_magnetic_atom": -8.3}, {"order": "spins opposed in all of the Mn–Mn pairs at 6.30 Å, none at 7.43 Å and all at 7.83 Å", "energy_meV_per_magnetic_atom": -8.1}, {"order": "parallel spins", "energy_meV_per_magnetic_atom": 0}]}, "structure": {"cell": {"a": 8.891, "b": 7.829, "c": 7.433}, "sites": [["Ag", "4b", 0.2525, 0.1755, 0], ["Mn", "2a", 0, 0.6579, 0.0173], ["Sn", "2a", 0, 0.3374, 0.5131], ["Te", "2a", 0, 0.3332, 0.1393], ["Te", "2a", 0, 0.665, 0.6508], ["Te", "4b", 0.2535, 0.1602, 0.63]], "relaxed_in": "r²SCAN+rVV10", "starting_structure": "a guess, made by putting other elements into a known structure and scaling its cell"}, "ground_state": {"method": "r²SCAN+rVV10", "program": "dft", "energy_above_hull_meV_per_atom": 42}, "notes_on_the_results": {"notes": ["By their coarse meshes of k-points, the list's energies can be several meV off.", "Spins are opposed in half of the Mn–Mn pairs at 6.30 Å and in all at 7.43 Å. The spins form alternating (101) layers, 5.7 Å apart. With its spins parallel, the net moment is 5.00 μB per formula unit, which counts the spin outside the spheres too.", "This is the lowest state found from eight collinear starts. The list's distances and energies, per Mn, are from rougher runs with fewer k-points, on the structure relaxed from parallel spins. With the full k-points, and relaxed only where that promised a gain, this state lies 12.3 meV per Mn below parallel spins. Relaxing this order promised next to no gain, so its structure is the one to which the parallel start relaxed. The list leaves out further states, from −6.8 up.", "The ground state's band edges weren't searched for again with spin–orbit coupling, so its gap with that may be too wide."]}}